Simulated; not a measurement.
{"formula": "Sr3Si5", "space_group": "Cmcm", "property": "Bader charges", "method": {"name": "r²SCAN, with Bader's analysis of the density", "program": "our DFT code", "known_error": "In our tests on over 100 crystals, our DFT code's and VASP's mean charges of an element differed by 0.01 e in the median, and by about 0.3 e at most, in perchlorates, where our DFT code's match a calculation with all the electrons."}, "notes": ["Sites are numbered by element in the order of the structure's list, and are given only where an element's atoms differ by 0.05 e or more.", "A Bader charge is not an oxidation state: in a salt it's usually smaller, and in an alloy it also counts how the atoms share the space.", "Our own script averages the atoms' charges, and gives any maximum of the density on a bond between two like atoms of a non-metal or metalloid to those atoms.", "Electrons between the atoms, as in an electride, count as an atom's unless the density has a maximum there."], "values": {"mean_charges_e": {"Sr": 1.34, "Si": -0.8}, "charges_of_unlike_sites_e": {"Si1": -0.67, "Si2": -0.81, "Si3": -0.86}, "mean_basin_volumes_Å3": {"Sr": 19.9, "Si": 27.3}}, "structure": {"cell": {"a": 9.827, "b": 8.107, "c": 9.845}, "sites": [["Sr", "4c", 0, 0.1653, 0.25], ["Sr", "8e", 0.292, 0, 0], ["Si", "4c", 0, 0.5802, 0.25], ["Si", "8f", 0, 0.1982, 0.5735], ["Si", "8g", 0.1776, 0.7906, 0.25]], "relaxed_in": "r²SCAN", "starting_structure": "a guess, made by putting other elements into another crystal's structure, and relaxing or resizing it with learned potentials"}, "ground_state": {"method": "r²SCAN", "program": "our DFT code", "energy_above_hull_meV_per_atom": 32, "magnetic_order": "none"}, "notes_on_the_results": {"notes": ["The remaining notes are on the crystal's structure and ground state.", "Another structure of this formula, one built by analogy with a form of Yb₃Si₅, in space group P-62m, lies 20 meV per atom below the crystal."]}, "run_times": {"this_property": ["Our DFT code, r²SCAN single point with Bader charges (16 atoms, 216 k-points): 14 s on 16 vCPUs (Intel Xeon)."]}}